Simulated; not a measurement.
{"title": "Diffusion of Ni through ordered TiAlN₂, as an interstitial", "series": ["Guests in ordered TiAlN₂, between the sites", "Ni in conducting nitrides, between the sites"], "method": "Plane-wave PAW DFT in our DFT code, in a neutral periodic cell of the ideal crystal, of fixed size, at 0 K, with no zero-point energy or spin–orbit coupling. The learned potential PET-OMat-S 1.0 proposed starting structures, and gives none of the values. r²SCAN relaxed them with quicker settings: a 2×2×2 k-mesh, a smearing of 0.2 eV, coarser grids, larger cores for a host's late metals, and plane waves that fade out around 390 eV. r²SCAN's energies are single points at those structures, on a 6×6×6 mesh (interpolated from a coarser one) with that cutoff at 510 eV and a search for lower electronic and magnetic states, and are extrapolated from a smearing of 0.1 eV to none. PBEsol, RPBE and optB86b-vdW gave single points on the coarse mesh, with spin only where r²SCAN has moments and with those structures stretched to each one's own lattice, and take r²SCAN's correction for the mesh. HSE06 did likewise at r²SCAN's lattice, for r²SCAN's lowest form and highest saddle alone, though a hybrid on so coarse a mesh is unreliable in a conductor.", "search": "The potential found 6 forms and tried 26 paths between them. r²SCAN then made 7 relaxations, screened the saddles that could matter by single points, and made 2 climbing-image elastic bands, from bent starts. No saddle's vibrations were calculated. The search lets the guest push out a host atom that stays near, but adds no other defect to the ideal crystal. This is diffusion through the perfect lattice, while in a real film grain boundaries are often much faster.", "definitions": "The migration barrier is the highest saddle of the lowest path found on which the guest can travel without end, over the defect's lowest form. The highest saddle over the guest's own element is the solution energy plus the barrier. The guest comes from face-centred cubic Ni, whose atoms' moments, in μB, are 0.7 in r²SCAN, 0.6 in PBEsol, 0.7 in RPBE and 0.6 in optB86b-vdW. A relaxation volume is by how much the defect would swell the crystal at a fixed shape (which the bulk modulus also assumes), and directions are on the conventional cell's three axes.", "known_errors": "Interstitials' barriers in compounds haven't been checked against measurements. In tests, a final mesh 1.6 times as dense moved 9 barriers by 0.01 eV on average (0.4% of their size, and 0.03 eV at most), and 21 vacancies' formation energies by 0.03 eV on average (1.4% of their size, and 0.13 eV at most). Cells of twice the size moved 14 barriers by 0.09 eV on average (3.0% of their size, and 0.39 eV at most), and 12 vacancies' formation energies by 0.07 eV on average (2.3% of their size, and 0.29 eV at most). VASP in our DFT code's place moved 7 barriers by 0.01 eV on average (0.3% of their size, and 0.02 eV at most), and 4 vacancies' formation energies by 0.01 eV on average (0.3% of their size, and 0.02 eV at most). The search can miss a lower path or form. Of 53 routes that a test searched again, twice as hard and with other potentials, 4 ended with a saddle or a resting form over 0.1 eV lower, and 2 with one that much higher, by up to 23% of the barrier. ", "host": {"name": "ordered TiAlN₂", "structure": "rock salt with its two metals in the γ-LiFeO₂ order, as a model of the random alloy", "space_group": "I4_1/amd (141)", "r²SCAN lattice constants, Å": [4.155, 4.155, 8.316], "r²SCAN bulk modulus, GPa": 278, "supercell": "128 sites, at least 11.75 Å from their images", "formation energy, eV per atom": {"r²SCAN": -1.56, "PBEsol": -1.51, "RPBE": -1.14, "optB86b-vdW": -1.54}, "r²SCAN mean Bader charges, e": {"Ti": 1.85, "Al": 2.54, "N": -2.19}}, "values": {"migration barrier, eV": {"r²SCAN": 1.26, "PBEsol": 1.25, "RPBE": 1.18, "optB86b-vdW": 1.23, "HSE06": 1.25}, "solution energy, eV": {"r²SCAN": 6.25, "PBEsol": 6.0, "RPBE": 5.79, "optB86b-vdW": 5.96}, "highest saddle over the guest's own element, eV": {"r²SCAN": 7.52, "PBEsol": 7.24, "RPBE": 6.98, "optB86b-vdW": 7.19}, "directions": "That barrier is for travel along [1 0 0] or any equivalent.", "migration barrier in all three dimensions, eV": {"r²SCAN": 1.33, "PBEsol": 1.26, "RPBE": 1.26, "optB86b-vdW": 1.26}, "agreement": "r²SCAN, PBEsol, RPBE and optB86b-vdW put the migration barrier from 1.18 to 1.26 eV, a spread of 6% of r²SCAN's value."}, "rates": {"about": "Each is log₁₀ of a rate in s⁻¹, as ν exp(−E/kT) with that functional's energy. ν is 4.9 THz, the frequency in a sine-shaped well of the limiting hop's r²SCAN height, length and mass. That leaves out the entropy and the number of equivalent hops, which can add two or more decades, and an error of 0.1 eV is 0.75 decades at 400 °C.", "one interstitial's passages over the highest saddle": {"100 °C": {"r²SCAN": -4.4, "PBEsol": -4.2, "RPBE": -3.3, "optB86b-vdW": -3.9}, "400 °C": {"r²SCAN": 3.2, "PBEsol": 3.3, "RPBE": 3.8, "optB86b-vdW": 3.5}, "800 °C": {"r²SCAN": 6.8, "PBEsol": 6.8, "RPBE": 7.1, "optB86b-vdW": 6.9}}}, "the lowest form, in r²SCAN": {"form": "The guest lies off the sites, 1.51 Å from the nearest.", "guest's nearest atoms' distances, Å": {"N": [1.82, 1.82, 2.19, 2.19], "Al": [2.07, 2.07], "Ti": [2.27, 2.27]}, "guest's Bader charge, e": -0.29, "guest's Bader volume, Å³": 10.3, "guest's moment, μB": 0.0, "relaxation volume, Å³": 17.6, "atoms around the guest (x y z from it, Å)": "N 1.33 -0.53 -1.12; N -1.33 -0.53 1.12; Al 1.42 -0.75 1.31; Al -1.42 -0.74 -1.31; N 1.06 1.53 1.15; N -1.06 1.53 -1.15; Ti 1.14 1.58 -1.16; Ti -1.14 1.58 1.16; Ti 1.03 -2.53 -1.01; Ti -1.03 -2.53 1.01; N -1.09 -2.64 -1.18; N 1.09 -2.65 1.18; N -1.05 -0.56 -3.11; N 1.05 -0.56 3.11; Ti 1.08 -0.55 -3.16; Ti -1.08 -0.55 3.16; N 3.23 -0.56 0.96; N -3.23 -0.56 -0.96; Al 3.21 -0.56 -1.05; Al -3.21 -0.56 1.05"}, "the highest saddle, in r²SCAN": {"on a hop in which": "the guest moves 2.08 Å", "guest's nearest atoms' distances, Å": {"N": [1.74, 1.83], "Al": [2.0], "Ti": [2.02]}, "guest's Bader charge, e": -0.1, "guest's Bader volume, Å³": 9.7, "guest's moment, μB": 0.0, "relaxation volume, Å³": 18.4, "atoms around the guest (x y z from it, Å)": "N 1.25 0.00 -1.20; N -1.25 0.00 1.34; Al -1.62 0.00 -1.17; Ti 1.19 0.00 1.64; Ti 0.95 -2.04 -0.91; Ti 0.95 2.04 -0.91; N -1.21 -2.05 -0.77; N -1.21 2.05 -0.77; Al -1.16 2.04 1.24; Al -1.16 -2.04 1.24; N 0.96 2.07 1.39; N 0.96 -2.07 1.39; N -1.19 0.00 -2.93; Al 0.96 0.00 -3.03; Al 3.10 0.00 -0.88; N 3.07 0.00 1.15"}, "path": {"about": "Energies here are r²SCAN's with the quicker settings, over form A, which is the lowest with the final ones. These hops can be repeated without end, and each round advances the guest by 2.08 Å along [1 0 0] on average.", "forms": {"A": {"energy, eV": 0.0, "form": "The guest lies off the sites, 1.51 Å from the nearest."}}, "hops": [{"from": "A", "to": "A", "in which": "the guest moves 2.08 Å", "top, eV": 1.28}]}, "run_times": ["r²SCAN relaxation of the perfect supercell, in our DFT code (128 atoms): 61 s on 16 vCPUs (AMD EPYC).", "r²SCAN single points at the full cutoff, on the fine mesh with a search for lower electronic states, and on the coarse mesh, in our DFT code, 4 runs (128 to 129 atoms): 960 to 2,220 s each on 16 vCPUs (AMD EPYC).", "single points in PBEsol, RPBE, optB86b-vdW, in our DFT code, 2 runs (128 to 129 atoms): 77 to 494 s each on 8 vCPUs (AMD EPYC).", "relaxations of a reference crystal or molecule in each functional, in our DFT code, 10 runs (1 to 8 atoms): 4 to 107 s each on 8 vCPUs (AMD EPYC).", "a search for forms and paths with the learned potential PET-OMat-S 1.0, which only proposes structures (129 atoms): 490 s on 8 vCPUs (AMD EPYC).", "a stretch of the search for the lowest path, which is many r²SCAN relaxations and elastic bands, in our DFT code (129 atoms): 1,037 s on 16 vCPUs (AMD EPYC).", "single points in HSE06, in our DFT code (129 atoms): 41 s on one H200."]}